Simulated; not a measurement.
{"formula": "BaLa4Si3O13", "space_group": "P6_3", "property": "Bader charges", "method": {"name": "r²SCAN, with Bader's analysis of the density", "program": "our DFT code", "known_error": "In our tests on over 100 crystals, our DFT code's and VASP's mean charges of an element differed by 0.01 e in the median, and by about 0.3 e at most, in perchlorates, where our DFT code's match a calculation with all the electrons."}, "notes": ["Sites are numbered by element in the order of the structure's list, and are given only where an element's atoms differ by 0.05 e or more.", "A Bader charge is not an oxidation state: in a salt it's usually smaller, and in an alloy it also counts how the atoms share the space.", "Our own script averages the atoms' charges, and gives any maximum of the density on a bond between two like atoms of a non-metal or metalloid to those atoms.", "The remaining notes are on the crystal's structure and ground state.", "The gap in r²SCAN is typically 20 to 30% too narrow, by our tests."], "values": {"mean_charges_e": {"Ba": 1.61, "La": 2.23, "Si": 3.29, "O": -1.57}, "charges_of_unlike_sites_e": {"O1": -1.35, "O2": -1.58, "O3": -1.59, "O4": -1.59, "O5": -1.59}, "mean_basin_volumes_Å3": {"Ba": 21.9, "La": 18.6, "Si": 2.8, "O": 15.3}}, "structure": {"cell": {"a": 9.77, "c": 7.351}, "sites": [["Ba", "2b", "1/3", "2/3", 0.0004], ["La", "2b", "1/3", "2/3", 0.4985], ["La", "6c", 0.0113, 0.2422, 0.753], ["Si", "6c", 0.0267, 0.3941, 0.2489], ["O", "2a", 0, 0, 0.2411], ["O", "6c", 0.0771, 0.3275, 0.4265], ["O", "6c", 0.0962, 0.3453, 0.0733], ["O", "6c", 0.1129, 0.5858, 0.2716], ["O", "6c", 0.1639, 0.6884, 0.7281]], "relaxed_in": "r²SCAN", "starting_structure": "a guess, made by putting other elements into another crystal's structure, and relaxing or resizing it with learned potentials"}, "ground_state": {"method": "r²SCAN", "program": "our DFT code", "energy_above_hull_meV_per_atom": 0, "magnetic_order": "none"}, "run_times": {"this_property": ["Our DFT code, r²SCAN single point with Bader charges (42 atoms, 80 k-points): 34 s on 16 vCPUs (AMD EPYC)."]}}